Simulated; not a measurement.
{"formula": "Ge5SbTe4", "space_group": "I4/mmm", "property": "orbital make-up of the electronic states", "method": {"name": "r²SCAN+rVV10, with Löwdin's projections of the states", "program": "our DFT code", "known_error": "In our tests on 61 crystals, our DFT code and VASP agreed within 0.05 eV on a centre and 1 point on a share nine times in ten, but another choice of orbitals often changes a share by 10 to 60% of itself, and typically moves a centre by 0.1 eV, or by 0.3 for an early metal's d and 0.7 for a metal's p."}, "notes": ["Our DFT code projects the states on free atoms' orbitals, made orthogonal by Löwdin's method, and our own script averages over energy, so counts and shares are approximate.", "A shell's centre is the mean energy of the middle 80% of its filled states, over all its element's atoms, and its marks are the means around their 10% and 90% points. Its count includes its share of the bonds, so a formally empty shell has one too.", "Energies are from the Fermi level, and states are counted down to −17 eV. A shell may have gaps between its marks, so its centre is a mean and needn't be a level. Weight in a distant band can pull a mark far out, and the centre too.", "Densities of states are of both spins, and are converged to about 5%, except beside narrow peaks and in dips. Those at the Fermi level are averaged over about 0.1 eV, so beside a steep edge they take in its tail.", "The rest of the states lies in shells that aren't named, such as most elements' outer s, or in no orbital, as between the atoms.", "These states are calculated without spin–orbit coupling, which would split Sb 5p and Te 5p."], "values": {"filled_shells": {"Ge 4s": {"electrons_per_atom": 1.8, "centre_eV": -7.64, "lower_mark_eV": -11.4, "upper_mark_eV": -1.6}, "Ge 4p": {"electrons_per_atom": 2.3, "centre_eV": null, "lower_mark_eV": null, "upper_mark_eV": -1.1}, "Sb 5s": {"electrons_per_atom": 1.6, "centre_eV": -9.11, "lower_mark_eV": -11.1, "upper_mark_eV": -4.4}, "Sb 5p": {"electrons_per_atom": 3.1, "centre_eV": -3.06, "lower_mark_eV": -8.3, "upper_mark_eV": -0.5}, "Te 5s": {"electrons_per_atom": 1.8, "centre_eV": -11.49, "lower_mark_eV": -13.0, "upper_mark_eV": -6.4}, "Te 5p": {"electrons_per_atom": 4.1, "centre_eV": -3.21, "lower_mark_eV": -7.5, "upper_mark_eV": -0.9}}, "states_at_the_fermi_level_per_eV_per_atom": 0.28, "mean_states_per_eV_per_atom_in_ranges_from_the_fermi_level": {"−1.5 to 0 eV": 0.46, "−0.3 to 0 eV": 0.31, "0 to 0.3 eV": 0.24, "0 to 1.5 eV": 0.35}, "shares_at_the_fermi_level_percent": {"Te 5p": 33, "Sb 5p": 23, "Ge 4p": 22, "Ge 4s": 17, "Te 5s": 2, "Sb 5s": 1, "the rest": 3}, "states_at_the_fermi_level_per_eV_per_atom_of_its_element": {"Ge 4s": 0.094, "Ge 4p": 0.12, "Sb 5s": 0.029, "Sb 5p": 0.64, "Te 5s": 0.013, "Te 5p": 0.23}}, "structure": {"cell": {"a": 4.144, "c": 29.729}, "sites": [["Ge", "2a", 0, 0, 0], ["Ge", "4e", 0, 0, 0.2014], ["Ge", "4e", 0, 0, 0.4028], ["Sb", "2b", 0, 0, 0.5], ["Te", "4e", 0, 0, 0.1002], ["Te", "4e", 0, 0, 0.2998]], "relaxed_in": "r²SCAN+rVV10", "starting_structure": "a guess, made by putting other elements into a known structure and scaling its cell"}, "ground_state": {"method": "r²SCAN+rVV10", "program": "our DFT code", "energy_above_hull_meV_per_atom": 100, "magnetic_order": "none"}, "notes_on_the_results": {"notes": ["Part of Ge 4p lies far down, among the s bands, which pull its lower mark down to −10.6 eV, and can pull its centre too, which comes out at −3.87 eV, so neither is given as a value.", "Within 1.5 eV of the Fermi level the density of states, per eV and atom and averaged over about 0.1 eV, is highest (0.64) at the lower end of that range. Within 1.5 eV of the Fermi level it is lowest (0.14) at +0.50 eV."]}, "run_times": {"this_property": ["Our DFT code, r²SCAN+rVV10 single point with density of states (10 atoms, 9×9×9 k-mesh, 16×16×16 k-mesh for the density of states): 46 s on 16 vCPUs (AMD EPYC)."]}}